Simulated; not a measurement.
{"film": "amorphous Ga–Zn oxide (Ga:Zn = 1:2)", "defect": "one H in an oxygen vacancy", "series": "Single H atoms in oxygen vacancies in amorphous Ga–Zn oxide (Ga:Zn = 1:2), from site to site", "method": "Plane-wave PAW DFT in our DFT code, at the one k-point (¼, ¼, ¼) and at the film's own fixed lattice. r²SCAN found the structures, with the middle of a smooth cutoff at 330 eV in the searches and then at 540 eV. HSE06, DD-PBE0 and HISS are single points at those structures, at 510 eV. DD-PBE0 has 1/ε∞ = 0.302 of exact exchange, by the film's calculated ε∞, and HISS is a double range-separated hybrid. An even number of electrons was relaxed without spin, and then tested for a lower magnetic state in r²SCAN, but in the hybrids only at saddles with a narrow gap. \"HSE06, relaxed\" is no single point, but has each structure converged again in HSE06. At each charge DFT relaxed starting structures about the site, and for a full shell that stayed there a learned potential proposed more. The lowest form at the site was taken, which needn't be the lowest in the cell. Where hops were searched, it then settled, step by step, into any lower minimum that it reaches with its electrons kept, either over less than 0.2 eV or, if that minimum is no hop away, by a way no higher than its lowest hop. Values are for the settled form unless they say otherwise. Only forms with the H on metal were searched, and a hydroxyl beside trapped electrons may lie lower. Further electrons count as the defect's if a metal within 4.2 Å of the H has a good share of them, so their trap may be a new bond beside it. Some starts at −1 moved metals or an O by 1 to 3 Å to make room for one, and how fast such a form arises is unknown. The learned potential followed up only the first round of those starts, and only where that gave a new or lower form. A hop moves an O or H by over 1.5 Å to another site, or changes what an H is bonded to. It keeps any trapped electrons at every minimum and saddle on its way, and in r²SCAN has a barrier back of at least 0.15 eV. Its barrier is r²SCAN's highest saddle over the start, with no zero-point energy or correction for images. Where it has several, those within 0.1 eV of that one were tested too, and some lower ones, as where its prefactor is large. Its rate adds the waiting time over any of them that lengthens the wait by a quarter or more in some method. An untested one may still be the slowest. A rate is along that one way, and counts no time in any minimum but the start. A hop's end may fall further. A single hop may be undone, so these aren't the activation energies of diffusion. Climbing-image nudged elastic bands (NEBs) ran towards the likeliest neighbouring minima. A saddle was sought at each hump, and any that converged was relaxed down both sides, until saddles, or NEBs with no hump, joined the two ends, or a few rounds had run. The lowest hops found are given, with each sort of end in turn. Rates are from harmonic transition-state theory with quantum modes and no thermal expansion, times Skodje and Truhlar's tunnelling factor for a parabolic barrier. A prefactor is one saddle's rate divided by exp(−barrier/kT), so it includes the zero-point energy, which the barrier leaves out. Every method's rate has r²SCAN's prefactor, in which any other mode within 15 cm⁻¹ of zero counts as 15. The modes are the whole cell's, at the lower cutoff. Structures and charges are r²SCAN's. In, Ga and Zn count as bonded to O within 2.65, 2.35 and 2.5 Å, and to H within 2.45, 2.2 and 2.25. A bond to O is broken or made if it passes that by 0.15 Å on both sides. Coordinates are in Å from the O, the vacant site, the H or the middle of two H.", "film's_making": "The film is modelled by 7 cubic, periodic and stoichiometric cells of 156 atoms, with no surface and no hydrogen of their own. A learned potential cooled each from a melt, at 30 K/ps from 1,900 to 700 K, at no pressure. Most compositions were cooled more slowly, but those like this one then tend to crystallise. 1 more of this film's cells was dropped for beginning to crystallise. r²SCAN relaxed the cells to zero pressure, though a cube keeps a shear stress of about 1 GPa, and aged them: it put a vacancy (neutral, and +2) or a proton at each O, or a hydride beside each metal atom, relaxed, undid that and relaxed again, and kept any form that was over 0.04 eV lower with no O–O or metal–metal bond. A wider search can still find lower ones. A sputtered or ALD film isn't made so, and its structure may differ.", "known_errors": "At 34 sites r²SCAN's search was repeated with twice the effort and another seed. Of their 50 lowest barriers, 37 stayed within 0.05 eV. The rest moved by a median of 24%, and three several-fold, mostly as the defect began in another form. At the full cutoff and with opposite finite differences, 12 hops' r²SCAN prefactors moved by 0.08 of a decade (root mean square; 20%), but the harmonic approximation itself wasn't tested. Converged again in cells eight times as large, in r²SCAN at the lower cutoff, 61 barriers moved by 0.10 eV (root mean square; 12% of their mean), and most where the defect rearranges the film widely. Nine more had saddles whose filled level lay over r²SCAN's conduction edge or within 0.3 eV of it, and at least four of those ionised. Even with their electrons kept at the defect, the nine fell by 25% on average (17% in HSE06 at those structures), and two by over 75%. At the same structures, 31 r²SCAN barriers differed in VASP by 0.05 eV (root mean square; 6%). Against the RPA at the same structures, 36 barriers of defects with H were on average 12% lower in r²SCAN, and 7 to 8% in HSE06 and DD-PBE0, while HISS's scattered by 12%. For 24 of bare vacancies, the root mean square difference was 5% in HSE06 and DD-PBE0, 10% in r²SCAN and 14% in HISS.", "lab_check": "We found no measured barrier or rate that is known to be this defect's, so these values are unchecked. Models of films' anneals and transistors' drift that were built on like calculations have missed their tests against measurements.", "cell": {"atoms": "Ga24 Zn48 O84", "side_Å": 12.54, "film's_density_g/cm³": 5.14}, "site": "cell 6, site 73 (GaZn2), an O that was chosen at random, apart from its cell's others", "charges": [{"charge": "+1", "start": {"vacant_O_site_in_the_perfect_film": {"its_metals_(and_how_many_O_each_has)": "Ga at 1.82 Å (4 O), Zn at 1.92 Å (4 O), Zn at 1.99 Å (4 O)", "Bader_charge_e": -1.32, "electron's_potential_energy_over_the_mean_at_O_eV": 0.64}, "hydrogen_is": "H on metal", "hydrogen": [{"nearest_O_Å": 2.843, "its_metals": "Ga at 1.68 Å (3 O), Zn at 1.94 Å (3 O)", "Bader_charge_e": -0.47}]}, "search": "36 relaxations at neighbouring places, 24 NEBs and 31 saddles", "hops": [{"hop": "from H on metal to a hydroxyl", "saddles_on_the_way": 1, "H_moves_Å": [2.37], "film's_change": {"furthest_move": "Zn by 0.49 Å", "bonds_broken": "2 Zn–O", "bonds_made": "1 Zn–O"}, "saddle": {"its_unstable_mode_moves_most": "H", "hydrogen": [{"nearest_O_Å": 1.468, "its_metals": "Ga at 1.94 Å (3 O), Zn at 1.99 Å (3 O)", "Bader_charge_e": -0.05}], "atoms_within_3.5_Å_of_the_moving_H_xyz": "H 0.00 0.00 0.00; O 1.00 -0.71 0.81; Ga -1.92 0.27 0.04; Zn 0.73 1.15 -1.45; Zn -0.32 -1.69 1.82; Zn 1.83 0.88 1.50; O -2.09 -1.19 1.14; O 2.21 -0.19 -1.62; Zn 2.21 -1.79 -0.38; O 1.96 2.14 -0.08; O -2.60 1.75 1.04; O 0.53 1.55 2.88; Zn -0.96 2.50 2.04", "imaginary_wavenumber_cm⁻¹": 1266}, "end": {"hydrogen_is": "a hydroxyl", "hydrogen": [{"nearest_O_Å": 0.977, "next_O_Å": 2.22, "between_those_O_Å": 2.73, "nearest_O's_metals": "Zn at 1.98 Å (4 O), Zn at 2.00 Å (4 O), Zn at 2.13 Å (5 O)", "Bader_charge_e": 0.55}], "trapped_electrons": {"of_the_highest_filled_level": "Ga with 3 O has 21% (and gains 0.73 e), Zn with 3 O has 18% (and gains 0.46 e)", "closest_of_those_metals": "Ga–Zn at 2.74 Å, against 3.60 in the perfect film"}}, "end_over_the_start_eV": {"r²SCAN": 0.36, "HSE06": 0.27, "DD-PBE0": 0.29, "HISS": 0.37, "HSE06, relaxed": 0.26}, "barrier_eV": {"r²SCAN": 1.36, "HSE06": 1.42, "DD-PBE0": 1.51, "HISS": 1.72, "HSE06, relaxed": 1.42}, "barrier's_range_across_methods": {"eV": 0.36, "percent_of_their_mean": 24}, "zero-point_change_eV": -0.08, "rates": {"100 °C": {"prefactor_THz": 210.0, "log10_of_the_rate_per_second": {"r²SCAN": -4.0, "HSE06": -4.8, "DD-PBE0": -6.1, "HISS": -8.9, "HSE06, relaxed": -4.8}, "range_in_decades": 4.9, "H's_rate_over_D's": 3.5}, "250 °C": {"prefactor_THz": 67.0, "log10_of_the_rate_per_second": {"r²SCAN": 0.7, "HSE06": 0.2, "DD-PBE0": -0.7, "HISS": -2.7, "HSE06, relaxed": 0.2}, "range_in_decades": 3.5, "H's_rate_over_D's": 2.1}, "400 °C": {"prefactor_THz": 45.0, "log10_of_the_rate_per_second": {"r²SCAN": 3.5, "HSE06": 3.0, "DD-PBE0": 2.3, "HISS": 0.8, "HSE06, relaxed": 3.0}, "range_in_decades": 2.7, "H's_rate_over_D's": 1.7}}}, {"hop": "from H on metal to a hydroxyl", "saddles_on_the_way": 2, "H_moves_Å": [3.19], "film's_change": {"furthest_move": "Zn by 1.24 Å", "move_over_0.5_Å": "1 Zn and 1 O", "bonds_broken": "2 Zn–O", "bonds_made": "1 Zn–O"}, "saddle": {"its_unstable_mode_moves_most": "H", "hydrogen": [{"nearest_O_Å": 1.576, "its_metals": "Zn at 1.69 Å (3 O)", "Bader_charge_e": 0.01}], "atoms_within_3.5_Å_of_the_moving_H_xyz": "H 0.00 0.00 0.00; O 0.19 1.23 -0.96; Zn 0.75 -1.12 1.02; Zn -1.67 0.91 -1.24; O 2.17 0.41 1.79; Zn -0.54 2.76 0.58; Ga -2.00 -1.27 1.83; O 2.36 -1.98 0.21; O -2.35 2.13 0.03; Ga 1.35 1.53 -2.45; O -2.37 -0.44 -2.26", "imaginary_wavenumber_cm⁻¹": 1037}, "end": {"hydrogen_is": "a hydroxyl", "hydrogen": [{"nearest_O_Å": 1.0, "next_O_Å": 1.65, "between_those_O_Å": 2.63, "nearest_O's_metals": "Ga at 1.90 Å (4 O), Zn at 1.92 Å (3 O)", "Bader_charge_e": 0.63}], "trapped_electrons": {"of_the_highest_filled_level": "Zn with 3 O has 21% (and gains 0.53 e), Ga with 3 O has 19% (and gains 0.68 e)", "closest_of_those_metals": "Zn–Ga at 2.55 Å, against 3.60 in the perfect film"}}, "end_over_the_start_eV": {"r²SCAN": -0.13, "HSE06": -0.21, "DD-PBE0": -0.2, "HISS": -0.15, "HSE06, relaxed": -0.22}, "barrier_eV": {"r²SCAN": 1.92, "HSE06": 2.12, "DD-PBE0": 2.2, "HISS": 2.33, "HSE06, relaxed": 2.1}, "barrier's_range_across_methods": {"eV": 0.4, "percent_of_their_mean": 19}, "zero-point_change_eV": -0.02, "rates": {"100 °C": {"prefactor_THz": 38.0, "log10_of_the_rate_per_second": {"r²SCAN": -12.4, "HSE06": -15.0, "DD-PBE0": -16.1, "HISS": -17.9, "HSE06, relaxed": -14.8}, "range_in_decades": 5.5, "H's_rate_over_D's": 2.5}, "250 °C": {"prefactor_THz": 23.0, "log10_of_the_rate_per_second": {"r²SCAN": -5.2, "HSE06": -7.0, "DD-PBE0": -7.8, "HISS": -9.1, "HSE06, relaxed": -6.9}, "range_in_decades": 3.9, "H's_rate_over_D's": 1.8}, "400 °C": {"prefactor_THz": 19.0, "log10_of_the_rate_per_second": {"r²SCAN": -1.1, "HSE06": -2.6, "DD-PBE0": -3.2, "HISS": -4.1, "HSE06, relaxed": -2.5}, "range_in_decades": 3.0, "H's_rate_over_D's": 1.6}}}, {"hop": "from H on metal to a hydroxyl", "saddles_on_the_way": 1, "H_moves_Å": [2.77], "film's_change": {"furthest_move": "Zn by 1.14 Å", "move_over_0.5_Å": "1 Zn", "bonds_broken": "1 Zn–O"}, "saddle": {"its_unstable_mode_moves_most": "H", "hydrogen": [{"nearest_O_Å": 1.595, "its_metals": "Zn at 1.64 Å (3 O)", "Bader_charge_e": 0.01}], "atoms_within_3.5_Å_of_the_moving_H_xyz": "H 0.00 0.00 0.00; O 1.51 -0.23 -0.45; Zn 0.00 1.61 -0.31; Ga -2.35 0.38 0.98; Zn 1.84 -1.84 0.82; O 1.19 -0.93 2.38; O 1.43 2.24 0.95; Zn 1.44 0.92 2.53; Zn 2.85 1.17 0.02; O -2.21 -1.00 2.14; Zn 2.36 -0.97 -2.12; Zn -0.50 -1.59 2.87; O -0.22 2.80 -1.80", "imaginary_wavenumber_cm⁻¹": 1266}, "end": {"hydrogen_is": "a hydroxyl", "hydrogen": [{"nearest_O_Å": 0.967, "next_O_Å": 2.67, "between_those_O_Å": 3.0, "nearest_O's_metals": "Zn at 2.01 Å (4 O), Zn at 2.08 Å (4 O), Zn at 2.11 Å (4 O)", "Bader_charge_e": 0.57}], "trapped_electrons": {"in_a_bond_whose_level_is_mixed_with_r²SCAN's_highest_valence_state,_or_lies_under_it": "Ga with 3 O (and gains 0.59 e), Zn with 2 O (and gains 0.64 e)", "closest_of_those_metals": "Ga–Zn at 2.58 Å, against 3.60 in the perfect film"}}, "end_over_the_start_eV": {"r²SCAN": 0.13, "HSE06": 0.12, "DD-PBE0": 0.16, "HISS": 0.25, "HSE06, relaxed": 0.09}, "barrier_eV": {"r²SCAN": 2.19, "HSE06": 2.38, "DD-PBE0": 2.5, "HISS": 2.72, "HSE06, relaxed": 2.37}, "barrier's_range_across_methods": {"eV": 0.52, "percent_of_their_mean": 22}, "zero-point_change_eV": -0.08, "rates": {"100 °C": {"prefactor_THz": 1400.0, "log10_of_the_rate_per_second": {"r²SCAN": -14.5, "HSE06": -17.0, "DD-PBE0": -18.6, "HISS": -21.5, "HSE06, relaxed": -16.8}, "range_in_decades": 7.1, "H's_rate_over_D's": 3.2}, "250 °C": {"prefactor_THz": 500.0, "log10_of_the_rate_per_second": {"r²SCAN": -6.4, "HSE06": -8.2, "DD-PBE0": -9.3, "HISS": -11.5, "HSE06, relaxed": -8.1}, "range_in_decades": 5.0, "H's_rate_over_D's": 1.9}, "400 °C": {"prefactor_THz": 350.0, "log10_of_the_rate_per_second": {"r²SCAN": -1.9, "HSE06": -3.3, "DD-PBE0": -4.1, "HISS": -5.8, "HSE06, relaxed": -3.2}, "range_in_decades": 3.9, "H's_rate_over_D's": 1.7}}}]}], "note_on_the_runs": "A run of rough relaxations has up to four, with the time of all and the steps of the longest.", "run_times": ["rough r²SCAN relaxations of a search, in our DFT code, 9 runs (156 atoms): 355 to 1,721 s each on 4 vCPUs (AMD EPYC, Intel Xeon).", "rough r²SCAN bands, with their saddles and descents, in our DFT code, 16 runs (156 atoms): 68 to 2,449 s each on 8 vCPUs (AMD EPYC, Intel Xeon).", "rough r²SCAN bands, with their saddles and descents, in our DFT code, 8 runs (156 atoms): 795 to 3,073 s each on 4 vCPUs (AMD EPYC, Intel Xeon).", "r²SCAN saddle search and single point, in our DFT code, 3 runs (156 atoms): 173 to 349 s each on 8 vCPUs (AMD EPYC, Intel Xeon).", "single points in HSE06, DD-PBE0, HISS, with the search for lower states, in our DFT code, 6 runs (156 atoms): 39 to 61 s each on one H100.", "HSE06 saddle search and single point, in our DFT code, 3 runs (156 atoms): 27 to 31 s each on one H100.", "r²SCAN relaxation and single point, in our DFT code, 3 runs (156 atoms): 247 to 564 s each on 8 vCPUs (Intel Xeon).", "HSE06 relaxation and single point, in our DFT code, 3 runs (156 atoms): 25 to 34 s each on one H100.", "the whole cell's rough r²SCAN force constants, by finite differences, in our DFT code, 4 runs (156 atoms): 152 to 178 s each on one H100."]}